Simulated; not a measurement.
{"series": "Thermal ALD from Ru(Me-amd)2(CO)2 and SiH4", "what_changes": "the film or its face", "about": "These values are gathered from the members' own records, and the series may have further members that aren't given here. A pair of members is compared in the methods that have both. The methods disagree on it if two put it in opposite orders, each by more than any stated margin, and it's otherwise too close to tell if one is within that margin. Signs are counted likewise. A percentage is null where the mean size is within the margin. Agreement between methods doesn't show that they're right.", "quantities": [{"quantity": "the lowest temperature at which the precursor by itself goes on depositing its metal, or a carbide, nitride, oxide or phosphide of it, in K", "methods_and_checks": ["Our own mean-field simulations of thermal ALD on one face of the film, every 25 °C from 50 to 650 °C, with rate constants from plane-wave DFT: rev-vdW-DF2's structures and vibrations, and each functional's single points. Doses are 10 Pa of the precursor for 2 s and 100 Pa of each co-reactant for 10 s. optB88-vdW is close kin to rev-vdW-DF2, and RPBE has no dispersion, which can give a molecule a false barrier to landing. The model has only the film's own surface and buries free carbon only where a quantity says so, so it can miss the decomposition that ends a real window. It assumes that by-products never return, so that an uphill cycle can run, that a dose of Si or B limits itself, and that just one layer of a compound film can react in a cycle, and mixes freely. It also assumes that H and a co-reactant's own species don't crowd the precursor's, though in DFT's layers they do. Many windows rest on that, so a note gives rev-vdW-DF2's value with shared crowding where it differs. Each cycle has its own list of steps, whose choice can change a carbon-bearing precursor's growth hundreds of times, and decide whether there is any. A full layer can jam, since a step's products need their whole size in it, which can give a false lack of growth. Growth can be very sensitive to those sizes: making one residue 7% smaller cut one cycle's a hundredfold, and giving fragments that differ only in H their own sizes, in place of one, moved some onsets by over 200 K, in several functionals alike. Growth counts as the film's where it's near its composition, the precursor doesn't go on depositing with its residues, and no one foreign solid stays favoured, with over one atom a nm² of its foreign elements on the face, through all the doses (in unlimited growth, the precursor's) of the last cycle, or of most of the last ones where they swing. One usually is after some dose, so a real film may be impure. Growth doesn't count as self-limited where a longer dose of the precursor, or of a co-reactant with Al or Zn, was found to raise the deposit steeply, to several layers. All four functionals put every checked deposition from a halide, a carbonyl or RuO4 too far uphill, by about half of its enthalpy's mean size, so a lack of growth, or etching, may be false even where they agree. This model missed our pass mark against published processes (70% of each outcome right, and temperatures within 50 K, better than guessing their median and 75% in order). So did an earlier version, whose cases guided its changes. It ran at its own doses, on flat faces, and is fitted to no case, but wasn't built blind to any. Growth counted, self-limited or not, at any temperature that the paper tried, unless one foreign solid stayed favoured. The figures are rev-vdW-DF2's. Its new cases are too few for a pass. Of 6 processes that grew the metal, it grew it in 3, but all of those are just old cases with one more dose. In 6 that grew an oxide or a nitride, it grew no metal, but nothing else either. For 7 precursors, its temperatures of decomposition were a mean 219 K from the published ones (42% of the absolute temperature; +162 K with its sign), or 120 K (23%; +40 K) if their carbon can become graphite, against 85 K for guessing their median. Many of the published ones are only upper bounds, and one is disputed. On the old cases, which are no test of the changes, it grew the metal in 19 of the 24 that did (RPBE in 4, and rev-vdW-DF2 in 2 if every adsorbate crowds every other), and wrongly in 3 of the 11 that didn't. It was off by 78 K (16%; +58 K) in 18 lowest reported temperatures of growth, against 47 K for guessing, and by 267 K (50%; +255 K) in 8 of decomposition, or 126 K (24%; +37 K) with graphite, against 86 K. Temperatures outside 50 to 650 °C count as those ends, and without graphite 9 of the 15 precursors didn't decompose below 650 °C. Most of the processes that grew the metal burn the ligands of Ru, Rh or Ir, and none confirms the model's growth from a chloride, or of a silicide or an aluminide. The model also missed our pass mark on published processes for Co, Cu, Ni, Pt, W and four nitrides, with no silicide or aluminide among them. They were listed beforehand, but the model was then changed after runs on closely related cycles, and a few weren't calculated. In rev-vdW-DF2 it grew the metal in 13 of 15 that did (7 if every adsorbate crowds every other, and 4 in RPBE), though two of those were only a Cu precursor's own decomposition. The count stayed at 13 until more of nitrogen's steps were added, which made it 14, but that came after these results had been seen, so the gain is no test. It grew the metal in just 2 of 12 more that had been set aside as poorer tests. It grew a conducting nitride in 2 of 10 that did, and only from 450 °C. Of 28 that gave an oxide, another nitride or nothing, it wrongly grew the conductor in 11 (4 with that crowding), and nothing in 14. With O₂ or O₃ as the only co-reactant, all 12 processes of Co, Cu, Ni and W really gave oxides, but it gave the metal in 7. It was off by a mean 122 K (23% of the absolute temperature; +89 K with its sign) in 11 lowest reported temperatures of growth, most of all on the nitrides, against 79 K for guessing their median. In 11 temperatures of decomposition, many only bounds and none on Cu or Ni, it was off by 264 K (51%; +264 K), or 135 K (26%; +84 K) with graphite, against 66 K. Those figures count as 650 °C the 2 that didn't grow below that, and the 7 that didn't decompose (1 with graphite)."], "members": [{"member": "CsCl-type RuSi(110)", "note": "No temperature can be given in RPBE. Any metal from the precursor by itself grows at this compound face's rates, though it would soon cover the face, so such growth may be false. The precursor's carbon has no sink in the model's main runs, so any that stays shuts the face, and limits the growth by assumption. A lack of deposition by the precursor alone, or a window's upper end, is therefore no sign that it's stable. In the other limit, if its carbon can also become graphite with no barrier, which may be too easy, the precursor alone first goes on depositing at 425 °C in rev-vdW-DF2. Only bare C atoms and chains become graphite, so any other fragments can jam the face, and delay that by over 100 K. Near or below the simulated amounts of N*, DFT's layers rebuild the face or react, so their saturation is unsure, and a real face may go on reacting.", "rev-vdW-DF2": 673.0, "r²SCAN+rVV10": 723.0, "optB88-vdW": 698.0}, {"member": "Ru(0001)", "note": "No temperature can be given in rev-vdW-DF2, r²SCAN+rVV10, optB88-vdW and RPBE. As the precursor lands, a ligand already lets go of much of its hold on the metal, so its binding includes that, and its first barriers aren't those of the whole molecule. Whether a search finds such a form is partly chance, and can make similar precursors' binding differ by over 2 eV. The precursor's carbon has no sink in the model's main runs, so any that stays shuts the face, and limits the growth by assumption. A lack of deposition by the precursor alone, or a window's upper end, is therefore no sign that it's stable. In the other limit, if its carbon can also become graphite with no barrier, which may be too easy, the precursor alone first goes on depositing at 175 °C in rev-vdW-DF2. Only bare C atoms and chains become graphite, so any other fragments can jam the face, and delay that by over 100 K."}, {"member": "Ru(10-11)", "note": "No temperature can be given in rev-vdW-DF2, r²SCAN+rVV10, optB88-vdW and RPBE. As the precursor lands, a ligand already lets go of much of its hold on the metal, so its binding includes that, and its first barriers aren't those of the whole molecule. Whether a search finds such a form is partly chance, and can make similar precursors' binding differ by over 2 eV. The precursor's carbon has no sink in the model's main runs, so any that stays shuts the face, and limits the growth by assumption. A lack of deposition by the precursor alone, or a window's upper end, is therefore no sign that it's stable. In the other limit, if its carbon can also become graphite with no barrier, which may be too easy, the precursor alone first goes on depositing at 125 °C in rev-vdW-DF2. Only bare C atoms and chains become graphite, so any other fragments can jam the face, and delay that by over 100 K."}, {"member": "Ru(10-15)", "note": "No temperature can be given in rev-vdW-DF2, r²SCAN+rVV10 and optB88-vdW. With shared crowding, 348 K. In the model all sites are alike, and each fragment and top has the best place that was found, so on this face every site can act as the step's edge, and the terraces have no paths of their own. As the precursor lands, a ligand already lets go of much of its hold on the metal, so its binding includes that, and its first barriers aren't those of the whole molecule. Whether a search finds such a form is partly chance, and can make similar precursors' binding differ by over 2 eV. The precursor's carbon has no sink in the model's main runs, so any that stays shuts the face, and limits the growth by assumption. A lack of deposition by the precursor alone, or a window's upper end, is therefore no sign that it's stable. In the other limit, if its carbon can also become graphite with no barrier, which may be too easy, the precursor alone first goes on depositing at 125 °C in rev-vdW-DF2. Only bare C atoms and chains become graphite, so any other fragments can jam the face, and delay that by over 100 K.", "RPBE": 398.0}]}, {"quantity": "the lowest temperature at which one dose of the precursor by itself leaves a C atom a nm² in broken ligands, in K", "methods_and_checks": ["Our own mean-field simulations of thermal ALD on one face of the film, every 25 °C from 50 to 650 °C, with rate constants from plane-wave DFT: rev-vdW-DF2's structures and vibrations, and each functional's single points. Doses are 10 Pa of the precursor for 2 s and 100 Pa of each co-reactant for 10 s. optB88-vdW is close kin to rev-vdW-DF2, and RPBE has no dispersion, which can give a molecule a false barrier to landing. The model has only the film's own surface and buries free carbon only where a quantity says so, so it can miss the decomposition that ends a real window. It assumes that by-products never return, so that an uphill cycle can run, that a dose of Si or B limits itself, and that just one layer of a compound film can react in a cycle, and mixes freely. It also assumes that H and a co-reactant's own species don't crowd the precursor's, though in DFT's layers they do. Many windows rest on that, so a note gives rev-vdW-DF2's value with shared crowding where it differs. Each cycle has its own list of steps, whose choice can change a carbon-bearing precursor's growth hundreds of times, and decide whether there is any. A full layer can jam, since a step's products need their whole size in it, which can give a false lack of growth. Growth can be very sensitive to those sizes: making one residue 7% smaller cut one cycle's a hundredfold, and giving fragments that differ only in H their own sizes, in place of one, moved some onsets by over 200 K, in several functionals alike. Growth counts as the film's where it's near its composition, the precursor doesn't go on depositing with its residues, and no one foreign solid stays favoured, with over one atom a nm² of its foreign elements on the face, through all the doses (in unlimited growth, the precursor's) of the last cycle, or of most of the last ones where they swing. One usually is after some dose, so a real film may be impure. Growth doesn't count as self-limited where a longer dose of the precursor, or of a co-reactant with Al or Zn, was found to raise the deposit steeply, to several layers. All four functionals put every checked deposition from a halide, a carbonyl or RuO4 too far uphill, by about half of its enthalpy's mean size, so a lack of growth, or etching, may be false even where they agree. This model missed our pass mark against published processes (70% of each outcome right, and temperatures within 50 K, better than guessing their median and 75% in order). So did an earlier version, whose cases guided its changes. It ran at its own doses, on flat faces, and is fitted to no case, but wasn't built blind to any. Growth counted, self-limited or not, at any temperature that the paper tried, unless one foreign solid stayed favoured. The figures are rev-vdW-DF2's. Its new cases are too few for a pass. Of 6 processes that grew the metal, it grew it in 3, but all of those are just old cases with one more dose. In 6 that grew an oxide or a nitride, it grew no metal, but nothing else either. For 7 precursors, its temperatures of decomposition were a mean 219 K from the published ones (42% of the absolute temperature; +162 K with its sign), or 120 K (23%; +40 K) if their carbon can become graphite, against 85 K for guessing their median. Many of the published ones are only upper bounds, and one is disputed. On the old cases, which are no test of the changes, it grew the metal in 19 of the 24 that did (RPBE in 4, and rev-vdW-DF2 in 2 if every adsorbate crowds every other), and wrongly in 3 of the 11 that didn't. It was off by 78 K (16%; +58 K) in 18 lowest reported temperatures of growth, against 47 K for guessing, and by 267 K (50%; +255 K) in 8 of decomposition, or 126 K (24%; +37 K) with graphite, against 86 K. Temperatures outside 50 to 650 °C count as those ends, and without graphite 9 of the 15 precursors didn't decompose below 650 °C. Most of the processes that grew the metal burn the ligands of Ru, Rh or Ir, and none confirms the model's growth from a chloride, or of a silicide or an aluminide. The model also missed our pass mark on published processes for Co, Cu, Ni, Pt, W and four nitrides, with no silicide or aluminide among them. They were listed beforehand, but the model was then changed after runs on closely related cycles, and a few weren't calculated. In rev-vdW-DF2 it grew the metal in 13 of 15 that did (7 if every adsorbate crowds every other, and 4 in RPBE), though two of those were only a Cu precursor's own decomposition. The count stayed at 13 until more of nitrogen's steps were added, which made it 14, but that came after these results had been seen, so the gain is no test. It grew the metal in just 2 of 12 more that had been set aside as poorer tests. It grew a conducting nitride in 2 of 10 that did, and only from 450 °C. Of 28 that gave an oxide, another nitride or nothing, it wrongly grew the conductor in 11 (4 with that crowding), and nothing in 14. With O₂ or O₃ as the only co-reactant, all 12 processes of Co, Cu, Ni and W really gave oxides, but it gave the metal in 7. It was off by a mean 122 K (23% of the absolute temperature; +89 K with its sign) in 11 lowest reported temperatures of growth, most of all on the nitrides, against 79 K for guessing their median. In 11 temperatures of decomposition, many only bounds and none on Cu or Ni, it was off by 264 K (51%; +264 K), or 135 K (26%; +84 K) with graphite, against 66 K. Those figures count as 650 °C the 2 that didn't grow below that, and the 7 that didn't decompose (1 with graphite)."], "members": [{"member": "CsCl-type RuSi(110)", "note": "None up to 923 K in RPBE. Perhaps lower in rev-vdW-DF2. With shared crowding, 373 K. Any metal from the precursor by itself grows at this compound face's rates, though it would soon cover the face, so such growth may be false. The precursor's carbon has no sink in the model's main runs, so any that stays shuts the face, and limits the growth by assumption. A lack of deposition by the precursor alone, or a window's upper end, is therefore no sign that it's stable. In the other limit, if its carbon can also become graphite with no barrier, which may be too easy, the precursor alone first goes on depositing at 425 °C in rev-vdW-DF2. Only bare C atoms and chains become graphite, so any other fragments can jam the face, and delay that by over 100 K. Near or below the simulated amounts of N*, DFT's layers rebuild the face or react, so their saturation is unsure, and a real face may go on reacting.", "rev-vdW-DF2": 323.0, "r²SCAN+rVV10": 348.0, "optB88-vdW": 348.0}, {"member": "Ru(0001)", "note": "Perhaps lower in rev-vdW-DF2, r²SCAN+rVV10, optB88-vdW and RPBE. As the precursor lands, a ligand already lets go of much of its hold on the metal, so its binding includes that, and its first barriers aren't those of the whole molecule. Whether a search finds such a form is partly chance, and can make similar precursors' binding differ by over 2 eV. The precursor's carbon has no sink in the model's main runs, so any that stays shuts the face, and limits the growth by assumption. A lack of deposition by the precursor alone, or a window's upper end, is therefore no sign that it's stable. In the other limit, if its carbon can also become graphite with no barrier, which may be too easy, the precursor alone first goes on depositing at 175 °C in rev-vdW-DF2. Only bare C atoms and chains become graphite, so any other fragments can jam the face, and delay that by over 100 K.", "rev-vdW-DF2": 323.0, "r²SCAN+rVV10": 323.0, "optB88-vdW": 323.0, "RPBE": 323.0}, {"member": "Ru(10-11)", "note": "Perhaps lower in rev-vdW-DF2, r²SCAN+rVV10, optB88-vdW and RPBE. As the precursor lands, a ligand already lets go of much of its hold on the metal, so its binding includes that, and its first barriers aren't those of the whole molecule. Whether a search finds such a form is partly chance, and can make similar precursors' binding differ by over 2 eV. The precursor's carbon has no sink in the model's main runs, so any that stays shuts the face, and limits the growth by assumption. A lack of deposition by the precursor alone, or a window's upper end, is therefore no sign that it's stable. In the other limit, if its carbon can also become graphite with no barrier, which may be too easy, the precursor alone first goes on depositing at 125 °C in rev-vdW-DF2. Only bare C atoms and chains become graphite, so any other fragments can jam the face, and delay that by over 100 K.", "rev-vdW-DF2": 323.0, "r²SCAN+rVV10": 323.0, "optB88-vdW": 323.0, "RPBE": 323.0}, {"member": "Ru(10-15)", "note": "Perhaps lower in rev-vdW-DF2, r²SCAN+rVV10, optB88-vdW and RPBE. In the model all sites are alike, and each fragment and top has the best place that was found, so on this face every site can act as the step's edge, and the terraces have no paths of their own. As the precursor lands, a ligand already lets go of much of its hold on the metal, so its binding includes that, and its first barriers aren't those of the whole molecule. Whether a search finds such a form is partly chance, and can make similar precursors' binding differ by over 2 eV. The precursor's carbon has no sink in the model's main runs, so any that stays shuts the face, and limits the growth by assumption. A lack of deposition by the precursor alone, or a window's upper end, is therefore no sign that it's stable. In the other limit, if its carbon can also become graphite with no barrier, which may be too easy, the precursor alone first goes on depositing at 125 °C in rev-vdW-DF2. Only bare C atoms and chains become graphite, so any other fragments can jam the face, and delay that by over 100 K.", "rev-vdW-DF2": 323.0, "r²SCAN+rVV10": 323.0, "optB88-vdW": 323.0, "RPBE": 323.0}], "agreement": {"margin": 25.0, "all methods but RPBE": {"on_each_member's_sign": {"agree": 4, "disagree": 0}, "on_each_pair's_order": {"agree": 0, "disagree": 0, "too_close_to_tell": 6}}, "all methods": {"on_each_member's_sign": {"agree": 4, "disagree": 0}, "on_each_pair's_order": {"agree": 0, "disagree": 0, "too_close_to_tell": 6}}, "r²SCAN+rVV10 against rev-vdW-DF2": {"on_each_member's_sign": {"agree": 4, "disagree": 0}, "on_each_pair's_order": {"agree": 0, "disagree": 0, "too_close_to_tell": 6}, "mean_difference": 6.25, "mean_absolute_difference_as_percent_of_the_mean_size": 1.9, "mean_absolute_difference_in_changes_between_members_as_percent_of_their_mean_size": null}, "optB88-vdW against rev-vdW-DF2": {"on_each_member's_sign": {"agree": 4, "disagree": 0}, "on_each_pair's_order": {"agree": 0, "disagree": 0, "too_close_to_tell": 6}, "mean_difference": 6.25, "mean_absolute_difference_as_percent_of_the_mean_size": 1.9, "mean_absolute_difference_in_changes_between_members_as_percent_of_their_mean_size": null}, "RPBE against rev-vdW-DF2": {"on_each_member's_sign": {"agree": 3, "disagree": 0}, "on_each_pair's_order": {"agree": 0, "disagree": 0, "too_close_to_tell": 3}, "mean_difference": 0.0, "mean_absolute_difference_as_percent_of_the_mean_size": 0.0, "mean_absolute_difference_in_changes_between_members_as_percent_of_their_mean_size": null}}}, {"quantity": "the lowest temperature at which the precursor by itself goes on depositing if its carbon can also become graphite with no barrier, in K", "methods_and_checks": ["Our own mean-field simulations of thermal ALD on one face of the film, every 25 °C from 50 to 650 °C, with rate constants from plane-wave DFT: rev-vdW-DF2's structures and vibrations, and each functional's single points. Doses are 10 Pa of the precursor for 2 s and 100 Pa of each co-reactant for 10 s. optB88-vdW is close kin to rev-vdW-DF2, and RPBE has no dispersion, which can give a molecule a false barrier to landing. The model has only the film's own surface and buries free carbon only where a quantity says so, so it can miss the decomposition that ends a real window. It assumes that by-products never return, so that an uphill cycle can run, that a dose of Si or B limits itself, and that just one layer of a compound film can react in a cycle, and mixes freely. It also assumes that H and a co-reactant's own species don't crowd the precursor's, though in DFT's layers they do. Many windows rest on that, so a note gives rev-vdW-DF2's value with shared crowding where it differs. Each cycle has its own list of steps, whose choice can change a carbon-bearing precursor's growth hundreds of times, and decide whether there is any. A full layer can jam, since a step's products need their whole size in it, which can give a false lack of growth. Growth can be very sensitive to those sizes: making one residue 7% smaller cut one cycle's a hundredfold, and giving fragments that differ only in H their own sizes, in place of one, moved some onsets by over 200 K, in several functionals alike. Growth counts as the film's where it's near its composition, the precursor doesn't go on depositing with its residues, and no one foreign solid stays favoured, with over one atom a nm² of its foreign elements on the face, through all the doses (in unlimited growth, the precursor's) of the last cycle, or of most of the last ones where they swing. One usually is after some dose, so a real film may be impure. Growth doesn't count as self-limited where a longer dose of the precursor, or of a co-reactant with Al or Zn, was found to raise the deposit steeply, to several layers. All four functionals put every checked deposition from a halide, a carbonyl or RuO4 too far uphill, by about half of its enthalpy's mean size, so a lack of growth, or etching, may be false even where they agree. This model missed our pass mark against published processes (70% of each outcome right, and temperatures within 50 K, better than guessing their median and 75% in order). So did an earlier version, whose cases guided its changes. It ran at its own doses, on flat faces, and is fitted to no case, but wasn't built blind to any. Growth counted, self-limited or not, at any temperature that the paper tried, unless one foreign solid stayed favoured. The figures are rev-vdW-DF2's. Its new cases are too few for a pass. Of 6 processes that grew the metal, it grew it in 3, but all of those are just old cases with one more dose. In 6 that grew an oxide or a nitride, it grew no metal, but nothing else either. For 7 precursors, its temperatures of decomposition were a mean 219 K from the published ones (42% of the absolute temperature; +162 K with its sign), or 120 K (23%; +40 K) if their carbon can become graphite, against 85 K for guessing their median. Many of the published ones are only upper bounds, and one is disputed. On the old cases, which are no test of the changes, it grew the metal in 19 of the 24 that did (RPBE in 4, and rev-vdW-DF2 in 2 if every adsorbate crowds every other), and wrongly in 3 of the 11 that didn't. It was off by 78 K (16%; +58 K) in 18 lowest reported temperatures of growth, against 47 K for guessing, and by 267 K (50%; +255 K) in 8 of decomposition, or 126 K (24%; +37 K) with graphite, against 86 K. Temperatures outside 50 to 650 °C count as those ends, and without graphite 9 of the 15 precursors didn't decompose below 650 °C. Most of the processes that grew the metal burn the ligands of Ru, Rh or Ir, and none confirms the model's growth from a chloride, or of a silicide or an aluminide. The model also missed our pass mark on published processes for Co, Cu, Ni, Pt, W and four nitrides, with no silicide or aluminide among them. They were listed beforehand, but the model was then changed after runs on closely related cycles, and a few weren't calculated. In rev-vdW-DF2 it grew the metal in 13 of 15 that did (7 if every adsorbate crowds every other, and 4 in RPBE), though two of those were only a Cu precursor's own decomposition. The count stayed at 13 until more of nitrogen's steps were added, which made it 14, but that came after these results had been seen, so the gain is no test. It grew the metal in just 2 of 12 more that had been set aside as poorer tests. It grew a conducting nitride in 2 of 10 that did, and only from 450 °C. Of 28 that gave an oxide, another nitride or nothing, it wrongly grew the conductor in 11 (4 with that crowding), and nothing in 14. With O₂ or O₃ as the only co-reactant, all 12 processes of Co, Cu, Ni and W really gave oxides, but it gave the metal in 7. It was off by a mean 122 K (23% of the absolute temperature; +89 K with its sign) in 11 lowest reported temperatures of growth, most of all on the nitrides, against 79 K for guessing their median. In 11 temperatures of decomposition, many only bounds and none on Cu or Ni, it was off by 264 K (51%; +264 K), or 135 K (26%; +84 K) with graphite, against 66 K. Those figures count as 650 °C the 2 that didn't grow below that, and the 7 that didn't decompose (1 with graphite)."], "members": [{"member": "CsCl-type RuSi(110)", "note": "No temperature can be given in RPBE. Any metal from the precursor by itself grows at this compound face's rates, though it would soon cover the face, so such growth may be false. The precursor's carbon has no sink in the model's main runs, so any that stays shuts the face, and limits the growth by assumption. A lack of deposition by the precursor alone, or a window's upper end, is therefore no sign that it's stable. In the other limit, if its carbon can also become graphite with no barrier, which may be too easy, the precursor alone first goes on depositing at 425 °C in rev-vdW-DF2. Only bare C atoms and chains become graphite, so any other fragments can jam the face, and delay that by over 100 K. Near or below the simulated amounts of N*, DFT's layers rebuild the face or react, so their saturation is unsure, and a real face may go on reacting.", "rev-vdW-DF2": 698.0, "r²SCAN+rVV10": 748.0, "optB88-vdW": 698.0}, {"member": "Ru(0001)", "note": "No temperature can be given in RPBE. As the precursor lands, a ligand already lets go of much of its hold on the metal, so its binding includes that, and its first barriers aren't those of the whole molecule. Whether a search finds such a form is partly chance, and can make similar precursors' binding differ by over 2 eV. The precursor's carbon has no sink in the model's main runs, so any that stays shuts the face, and limits the growth by assumption. A lack of deposition by the precursor alone, or a window's upper end, is therefore no sign that it's stable. In the other limit, if its carbon can also become graphite with no barrier, which may be too easy, the precursor alone first goes on depositing at 175 °C in rev-vdW-DF2. Only bare C atoms and chains become graphite, so any other fragments can jam the face, and delay that by over 100 K.", "rev-vdW-DF2": 448.0, "r²SCAN+rVV10": 473.0, "optB88-vdW": 448.0}, {"member": "Ru(10-11)", "note": "No temperature can be given in RPBE. With shared crowding, 423 K. As the precursor lands, a ligand already lets go of much of its hold on the metal, so its binding includes that, and its first barriers aren't those of the whole molecule. Whether a search finds such a form is partly chance, and can make similar precursors' binding differ by over 2 eV. The precursor's carbon has no sink in the model's main runs, so any that stays shuts the face, and limits the growth by assumption. A lack of deposition by the precursor alone, or a window's upper end, is therefore no sign that it's stable. In the other limit, if its carbon can also become graphite with no barrier, which may be too easy, the precursor alone first goes on depositing at 125 °C in rev-vdW-DF2. Only bare C atoms and chains become graphite, so any other fragments can jam the face, and delay that by over 100 K.", "rev-vdW-DF2": 398.0, "r²SCAN+rVV10": 448.0, "optB88-vdW": 398.0}, {"member": "Ru(10-15)", "note": "With shared crowding, 348 K. In the model all sites are alike, and each fragment and top has the best place that was found, so on this face every site can act as the step's edge, and the terraces have no paths of their own. As the precursor lands, a ligand already lets go of much of its hold on the metal, so its binding includes that, and its first barriers aren't those of the whole molecule. Whether a search finds such a form is partly chance, and can make similar precursors' binding differ by over 2 eV. The precursor's carbon has no sink in the model's main runs, so any that stays shuts the face, and limits the growth by assumption. A lack of deposition by the precursor alone, or a window's upper end, is therefore no sign that it's stable. In the other limit, if its carbon can also become graphite with no barrier, which may be too easy, the precursor alone first goes on depositing at 125 °C in rev-vdW-DF2. Only bare C atoms and chains become graphite, so any other fragments can jam the face, and delay that by over 100 K.", "rev-vdW-DF2": 398.0, "r²SCAN+rVV10": 423.0, "optB88-vdW": 448.0, "RPBE": 398.0}], "agreement": {"margin": 25.0, "all methods but RPBE": {"on_each_member's_sign": {"agree": 4, "disagree": 0}, "on_each_pair's_order": {"agree": 3, "disagree": 0, "too_close_to_tell": 3}}, "all methods": {"on_each_member's_sign": {"agree": 4, "disagree": 0}, "on_each_pair's_order": {"agree": 3, "disagree": 0, "too_close_to_tell": 3}}, "r²SCAN+rVV10 against rev-vdW-DF2": {"on_each_member's_sign": {"agree": 4, "disagree": 0}, "on_each_pair's_order": {"agree": 4, "disagree": 0, "too_close_to_tell": 2}, "mean_difference": 37.5, "mean_absolute_difference_as_percent_of_the_mean_size": 7.7, "mean_absolute_difference_in_changes_between_members_as_percent_of_their_mean_size": 10.5}, "optB88-vdW against rev-vdW-DF2": {"on_each_member's_sign": {"agree": 4, "disagree": 0}, "on_each_pair's_order": {"agree": 4, "disagree": 0, "too_close_to_tell": 2}, "mean_difference": 12.5, "mean_absolute_difference_as_percent_of_the_mean_size": 2.6, "mean_absolute_difference_in_changes_between_members_as_percent_of_their_mean_size": 15.8}}}, {"quantity": "the width of the film's window of self-limited growth up to 400 °C, in K (25 for each temperature in it)", "methods_and_checks": ["Our own mean-field simulations of thermal ALD on one face of the film, every 25 °C from 50 to 650 °C, with rate constants from plane-wave DFT: rev-vdW-DF2's structures and vibrations, and each functional's single points. Doses are 10 Pa of the precursor for 2 s and 100 Pa of each co-reactant for 10 s. optB88-vdW is close kin to rev-vdW-DF2, and RPBE has no dispersion, which can give a molecule a false barrier to landing. The model has only the film's own surface and buries free carbon only where a quantity says so, so it can miss the decomposition that ends a real window. It assumes that by-products never return, so that an uphill cycle can run, that a dose of Si or B limits itself, and that just one layer of a compound film can react in a cycle, and mixes freely. It also assumes that H and a co-reactant's own species don't crowd the precursor's, though in DFT's layers they do. Many windows rest on that, so a note gives rev-vdW-DF2's value with shared crowding where it differs. Each cycle has its own list of steps, whose choice can change a carbon-bearing precursor's growth hundreds of times, and decide whether there is any. A full layer can jam, since a step's products need their whole size in it, which can give a false lack of growth. Growth can be very sensitive to those sizes: making one residue 7% smaller cut one cycle's a hundredfold, and giving fragments that differ only in H their own sizes, in place of one, moved some onsets by over 200 K, in several functionals alike. Growth counts as the film's where it's near its composition, the precursor doesn't go on depositing with its residues, and no one foreign solid stays favoured, with over one atom a nm² of its foreign elements on the face, through all the doses (in unlimited growth, the precursor's) of the last cycle, or of most of the last ones where they swing. One usually is after some dose, so a real film may be impure. Growth doesn't count as self-limited where a longer dose of the precursor, or of a co-reactant with Al or Zn, was found to raise the deposit steeply, to several layers. All four functionals put every checked deposition from a halide, a carbonyl or RuO4 too far uphill, by about half of its enthalpy's mean size, so a lack of growth, or etching, may be false even where they agree. This model missed our pass mark against published processes (70% of each outcome right, and temperatures within 50 K, better than guessing their median and 75% in order). So did an earlier version, whose cases guided its changes. It ran at its own doses, on flat faces, and is fitted to no case, but wasn't built blind to any. Growth counted, self-limited or not, at any temperature that the paper tried, unless one foreign solid stayed favoured. The figures are rev-vdW-DF2's. Its new cases are too few for a pass. Of 6 processes that grew the metal, it grew it in 3, but all of those are just old cases with one more dose. In 6 that grew an oxide or a nitride, it grew no metal, but nothing else either. For 7 precursors, its temperatures of decomposition were a mean 219 K from the published ones (42% of the absolute temperature; +162 K with its sign), or 120 K (23%; +40 K) if their carbon can become graphite, against 85 K for guessing their median. Many of the published ones are only upper bounds, and one is disputed. On the old cases, which are no test of the changes, it grew the metal in 19 of the 24 that did (RPBE in 4, and rev-vdW-DF2 in 2 if every adsorbate crowds every other), and wrongly in 3 of the 11 that didn't. It was off by 78 K (16%; +58 K) in 18 lowest reported temperatures of growth, against 47 K for guessing, and by 267 K (50%; +255 K) in 8 of decomposition, or 126 K (24%; +37 K) with graphite, against 86 K. Temperatures outside 50 to 650 °C count as those ends, and without graphite 9 of the 15 precursors didn't decompose below 650 °C. Most of the processes that grew the metal burn the ligands of Ru, Rh or Ir, and none confirms the model's growth from a chloride, or of a silicide or an aluminide. The model also missed our pass mark on published processes for Co, Cu, Ni, Pt, W and four nitrides, with no silicide or aluminide among them. They were listed beforehand, but the model was then changed after runs on closely related cycles, and a few weren't calculated. In rev-vdW-DF2 it grew the metal in 13 of 15 that did (7 if every adsorbate crowds every other, and 4 in RPBE), though two of those were only a Cu precursor's own decomposition. The count stayed at 13 until more of nitrogen's steps were added, which made it 14, but that came after these results had been seen, so the gain is no test. It grew the metal in just 2 of 12 more that had been set aside as poorer tests. It grew a conducting nitride in 2 of 10 that did, and only from 450 °C. Of 28 that gave an oxide, another nitride or nothing, it wrongly grew the conductor in 11 (4 with that crowding), and nothing in 14. With O₂ or O₃ as the only co-reactant, all 12 processes of Co, Cu, Ni and W really gave oxides, but it gave the metal in 7. It was off by a mean 122 K (23% of the absolute temperature; +89 K with its sign) in 11 lowest reported temperatures of growth, most of all on the nitrides, against 79 K for guessing their median. In 11 temperatures of decomposition, many only bounds and none on Cu or Ni, it was off by 264 K (51%; +264 K), or 135 K (26%; +84 K) with graphite, against 66 K. Those figures count as 650 °C the 2 that didn't grow below that, and the 7 that didn't decompose (1 with graphite)."], "members": [{"member": "CsCl-type RuSi(110)", "note": "Any metal from the precursor by itself grows at this compound face's rates, though it would soon cover the face, so such growth may be false. The precursor's carbon has no sink in the model's main runs, so any that stays shuts the face, and limits the growth by assumption. A lack of deposition by the precursor alone, or a window's upper end, is therefore no sign that it's stable. In the other limit, if its carbon can also become graphite with no barrier, which may be too easy, the precursor alone first goes on depositing at 425 °C in rev-vdW-DF2. Only bare C atoms and chains become graphite, so any other fragments can jam the face, and delay that by over 100 K. Near or below the simulated amounts of N*, DFT's layers rebuild the face or react, so their saturation is unsure, and a real face may go on reacting.", "rev-vdW-DF2": 0.0, "r²SCAN+rVV10": 0.0, "optB88-vdW": 0.0, "RPBE": 0.0}, {"member": "Ru(0001)", "note": "As the precursor lands, a ligand already lets go of much of its hold on the metal, so its binding includes that, and its first barriers aren't those of the whole molecule. Whether a search finds such a form is partly chance, and can make similar precursors' binding differ by over 2 eV. The precursor's carbon has no sink in the model's main runs, so any that stays shuts the face, and limits the growth by assumption. A lack of deposition by the precursor alone, or a window's upper end, is therefore no sign that it's stable. In the other limit, if its carbon can also become graphite with no barrier, which may be too easy, the precursor alone first goes on depositing at 175 °C in rev-vdW-DF2. Only bare C atoms and chains become graphite, so any other fragments can jam the face, and delay that by over 100 K.", "rev-vdW-DF2": 0.0, "r²SCAN+rVV10": 0.0, "optB88-vdW": 0.0, "RPBE": 0.0}, {"member": "Ru(10-11)", "note": "As the precursor lands, a ligand already lets go of much of its hold on the metal, so its binding includes that, and its first barriers aren't those of the whole molecule. Whether a search finds such a form is partly chance, and can make similar precursors' binding differ by over 2 eV. The precursor's carbon has no sink in the model's main runs, so any that stays shuts the face, and limits the growth by assumption. A lack of deposition by the precursor alone, or a window's upper end, is therefore no sign that it's stable. In the other limit, if its carbon can also become graphite with no barrier, which may be too easy, the precursor alone first goes on depositing at 125 °C in rev-vdW-DF2. Only bare C atoms and chains become graphite, so any other fragments can jam the face, and delay that by over 100 K.", "rev-vdW-DF2": 0.0, "r²SCAN+rVV10": 0.0, "optB88-vdW": 0.0, "RPBE": 0.0}, {"member": "Ru(10-15)", "note": "In the model all sites are alike, and each fragment and top has the best place that was found, so on this face every site can act as the step's edge, and the terraces have no paths of their own. As the precursor lands, a ligand already lets go of much of its hold on the metal, so its binding includes that, and its first barriers aren't those of the whole molecule. Whether a search finds such a form is partly chance, and can make similar precursors' binding differ by over 2 eV. The precursor's carbon has no sink in the model's main runs, so any that stays shuts the face, and limits the growth by assumption. A lack of deposition by the precursor alone, or a window's upper end, is therefore no sign that it's stable. In the other limit, if its carbon can also become graphite with no barrier, which may be too easy, the precursor alone first goes on depositing at 125 °C in rev-vdW-DF2. Only bare C atoms and chains become graphite, so any other fragments can jam the face, and delay that by over 100 K. Growth counts as self-limited at 100 to 125 °C in optB88-vdW; 300 to 325 °C in RPBE, though it's unlimited at a lower temperature. Only thresholds tell the two apart, so it may still rise in step with the dose. At 100 to 125 °C in optB88-vdW the cycles don't settle, but swing, and their mean is given. Such swings need the model's uniform layer, and may not be real. Near or below the simulated amounts of Si*, DFT's layers rebuild the face or react, so their saturation is unsure, and a real face may go on reacting.", "rev-vdW-DF2": 0.0, "r²SCAN+rVV10": 0.0, "optB88-vdW": 0.0, "RPBE": 0.0}], "agreement": {"margin": 25.0, "all methods but RPBE": {"on_each_member's_sign": {"agree": 0, "disagree": 0, "too_close_to_tell": 4}, "on_each_pair's_order": {"agree": 0, "disagree": 0, "too_close_to_tell": 6}}, "all methods": {"on_each_member's_sign": {"agree": 0, "disagree": 0, "too_close_to_tell": 4}, "on_each_pair's_order": {"agree": 0, "disagree": 0, "too_close_to_tell": 6}}, "r²SCAN+rVV10 against rev-vdW-DF2": {"on_each_member's_sign": {"agree": 0, "disagree": 0, "too_close_to_tell": 4}, "on_each_pair's_order": {"agree": 0, "disagree": 0, "too_close_to_tell": 6}, "mean_difference": 0.0, "mean_absolute_difference_as_percent_of_the_mean_size": null, "mean_absolute_difference_in_changes_between_members_as_percent_of_their_mean_size": null}, "optB88-vdW against rev-vdW-DF2": {"on_each_member's_sign": {"agree": 0, "disagree": 0, "too_close_to_tell": 4}, "on_each_pair's_order": {"agree": 0, "disagree": 0, "too_close_to_tell": 6}, "mean_difference": 0.0, "mean_absolute_difference_as_percent_of_the_mean_size": null, "mean_absolute_difference_in_changes_between_members_as_percent_of_their_mean_size": null}, "RPBE against rev-vdW-DF2": {"on_each_member's_sign": {"agree": 0, "disagree": 0, "too_close_to_tell": 4}, "on_each_pair's_order": {"agree": 0, "disagree": 0, "too_close_to_tell": 6}, "mean_difference": 0.0, "mean_absolute_difference_as_percent_of_the_mean_size": null, "mean_absolute_difference_in_changes_between_members_as_percent_of_their_mean_size": null}}}]}